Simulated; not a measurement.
{"series": "Wet etching by HO₂⁻, keeping its O–O bond, with 3 further water molecules: Si–NHSiH₃, with NH₂ or OH on the centre", "what_changes": "the number of OH groups on the centre", "about": "These values are gathered from the members' own records, and the series may have further members that aren't given here. A pair of members is compared in the methods that have both. The methods disagree on it if two put it in opposite orders, each by more than any stated margin, and it's otherwise too close to tell if one is within that margin. Signs are counted likewise. A percentage is null where the mean size is within the margin. Agreement between methods doesn't show that they're right.", "quantities": [{"quantity": "the free-energy barrier at 25 °C, in kJ/mol, as the largest rise from the separate reactants, their complex or an intermediate", "methods_and_checks": ["Each cluster is a free molecule, whose name gives the bond that breaks after a dash, or as atoms 1 and 2 of its SMILES, and one step's rate isn't a film's etch rate. The functionals' values are def2-TZVPD single points by PySCF 2.15.1, in SMD water unless another continuum is named, on B3LYP-D4's structures, which a learned potential proposed, and with B3LYP-D4's vibrations. Any CCSD(T) is Psi4 1.11's DLPNO, with MP2's correction to the basis limit and ωB97M-V's solvation. The separate reactants are the cluster alone, and the etchant with its waters, each at 1 mol/L but for water, which is pure. Every method's barrier is along the path whose top is the lowest found by ωB97M-V, though it may start from a minimum beside that path, and every method's highest free energy is on that same path, which needn't be the lowest by the other methods. These calculations missed their check against measurements. ωB97M-V's barriers are 13 kJ/mol (17%) off on average for molecules in water, and order 49 of 53 clearly different pairs rightly, but its differences are about as far off as the measured ones are large. Against films' etch rates it's 27 kJ/mol (30%) off for Si, Ge and their compounds, and 44 (54%) too low for metals' oxides. It orders only 24 of 35 clear pairs of films rightly, and wrongly makes nitride faster than silica in dilute HF, and Ge slower than Si in H₂O₂."], "members": [{"member": "Si(NH₂)₃–NHSiH₃", "note": "Associative.", "ωB97M-V": 76.1, "PBE0-D3(BJ)": 68.5, "r²SCAN-D4": 59.8, "LC-ωPBE-D3(BJ)": 76.0, "ωB97M-V in C-PCM": 81.2}, {"member": "Si(NH₂)₂(OH)–NHSiH₃", "note": "Associative.", "ωB97M-V": 58.9, "PBE0-D3(BJ)": 58.5, "r²SCAN-D4": 47.5, "LC-ωPBE-D3(BJ)": 63.6, "ωB97M-V in C-PCM": 71.9}, {"member": "Si(NH₂)(OH)₂–NHSiH₃", "note": "Associative.", "ωB97M-V": 52.5, "PBE0-D3(BJ)": 47.9, "r²SCAN-D4": 39.0, "LC-ωPBE-D3(BJ)": 53.9, "ωB97M-V in C-PCM": 51.2}, {"member": "Si(OH)₃–NHSiH₃", "note": "Associative.", "ωB97M-V": 52.3, "PBE0-D3(BJ)": 52.5, "r²SCAN-D4": 45.4, "LC-ωPBE-D3(BJ)": 54.5, "CCSD(T)": 55.4, "ωB97M-V in C-PCM": 55.4}], "agreement": {"margin": 4.0, "all methods": {"on_each_member's_sign": {"agree": 4, "disagree": 0}, "on_each_pair's_order": {"agree": 4, "disagree": 0, "too_close_to_tell": 2}}, "PBE0-D3(BJ) against ωB97M-V": {"on_each_member's_sign": {"agree": 4, "disagree": 0}, "on_each_pair's_order": {"agree": 5, "disagree": 0, "too_close_to_tell": 1}, "mean_difference": -3.1, "mean_absolute_difference_as_percent_of_the_mean_size": 5.3, "mean_absolute_difference_in_changes_between_members_as_percent_of_their_mean_size": 35.5}, "r²SCAN-D4 against ωB97M-V": {"on_each_member's_sign": {"agree": 4, "disagree": 0}, "on_each_pair's_order": {"agree": 4, "disagree": 0, "too_close_to_tell": 2}, "mean_difference": -12.0, "mean_absolute_difference_as_percent_of_the_mean_size": 20.1, "mean_absolute_difference_in_changes_between_members_as_percent_of_their_mean_size": 38.9}, "LC-ωPBE-D3(BJ) against ωB97M-V": {"on_each_member's_sign": {"agree": 4, "disagree": 0}, "on_each_pair's_order": {"agree": 5, "disagree": 0, "too_close_to_tell": 1}, "mean_difference": 2.05, "mean_absolute_difference_as_percent_of_the_mean_size": 3.5, "mean_absolute_difference_in_changes_between_members_as_percent_of_their_mean_size": 19.5}, "ωB97M-V in C-PCM against ωB97M-V": {"on_each_member's_sign": {"agree": 4, "disagree": 0}, "on_each_pair's_order": {"agree": 5, "disagree": 0, "too_close_to_tell": 1}, "mean_difference": 4.98, "mean_absolute_difference_as_percent_of_the_mean_size": 9.4, "mean_absolute_difference_in_changes_between_members_as_percent_of_their_mean_size": 57.7}}}, {"quantity": "the path's highest free energy above the separate reactants at 25 °C, in kJ/mol", "methods_and_checks": ["Each cluster is a free molecule, whose name gives the bond that breaks after a dash, or as atoms 1 and 2 of its SMILES, and one step's rate isn't a film's etch rate. The functionals' values are def2-TZVPD single points by PySCF 2.15.1, in SMD water unless another continuum is named, on B3LYP-D4's structures, which a learned potential proposed, and with B3LYP-D4's vibrations. Any CCSD(T) is Psi4 1.11's DLPNO, with MP2's correction to the basis limit and ωB97M-V's solvation. The separate reactants are the cluster alone, and the etchant with its waters, each at 1 mol/L but for water, which is pure. Every method's barrier is along the path whose top is the lowest found by ωB97M-V, though it may start from a minimum beside that path, and every method's highest free energy is on that same path, which needn't be the lowest by the other methods. These calculations missed their check against measurements. ωB97M-V's barriers are 13 kJ/mol (17%) off on average for molecules in water, and order 49 of 53 clearly different pairs rightly, but its differences are about as far off as the measured ones are large. Against films' etch rates it's 27 kJ/mol (30%) off for Si, Ge and their compounds, and 44 (54%) too low for metals' oxides. It orders only 24 of 35 clear pairs of films rightly, and wrongly makes nitride faster than silica in dilute HF, and Ge slower than Si in H₂O₂."], "members": [{"member": "Si(NH₂)₃–NHSiH₃", "ωB97M-V": 76.1, "PBE0-D3(BJ)": 68.5, "r²SCAN-D4": 59.8, "LC-ωPBE-D3(BJ)": 76.0, "ωB97M-V in C-PCM": 81.2}, {"member": "Si(NH₂)₂(OH)–NHSiH₃", "ωB97M-V": 58.9, "PBE0-D3(BJ)": 58.5, "r²SCAN-D4": 47.5, "LC-ωPBE-D3(BJ)": 63.6, "ωB97M-V in C-PCM": 71.9}, {"member": "Si(NH₂)(OH)₂–NHSiH₃", "ωB97M-V": 52.5, "PBE0-D3(BJ)": 47.9, "r²SCAN-D4": 39.0, "LC-ωPBE-D3(BJ)": 53.9, "ωB97M-V in C-PCM": 51.2}, {"member": "Si(OH)₃–NHSiH₃", "ωB97M-V": 52.3, "PBE0-D3(BJ)": 47.2, "r²SCAN-D4": 38.2, "LC-ωPBE-D3(BJ)": 54.5, "CCSD(T)": 55.4, "ωB97M-V in C-PCM": 50.7}], "agreement": {"margin": 4.0, "all methods": {"on_each_member's_sign": {"agree": 4, "disagree": 0}, "on_each_pair's_order": {"agree": 5, "disagree": 0, "too_close_to_tell": 1}}, "PBE0-D3(BJ) against ωB97M-V": {"on_each_member's_sign": {"agree": 4, "disagree": 0}, "on_each_pair's_order": {"agree": 5, "disagree": 0, "too_close_to_tell": 1}, "mean_difference": -4.42, "mean_absolute_difference_as_percent_of_the_mean_size": 7.4, "mean_absolute_difference_in_changes_between_members_as_percent_of_their_mean_size": 28.4}, "r²SCAN-D4 against ωB97M-V": {"on_each_member's_sign": {"agree": 4, "disagree": 0}, "on_each_pair's_order": {"agree": 5, "disagree": 0, "too_close_to_tell": 1}, "mean_difference": -13.8, "mean_absolute_difference_as_percent_of_the_mean_size": 23.1, "mean_absolute_difference_in_changes_between_members_as_percent_of_their_mean_size": 19.7}, "LC-ωPBE-D3(BJ) against ωB97M-V": {"on_each_member's_sign": {"agree": 4, "disagree": 0}, "on_each_pair's_order": {"agree": 5, "disagree": 0, "too_close_to_tell": 1}, "mean_difference": 2.05, "mean_absolute_difference_as_percent_of_the_mean_size": 3.5, "mean_absolute_difference_in_changes_between_members_as_percent_of_their_mean_size": 19.5}, "ωB97M-V in C-PCM against ωB97M-V": {"on_each_member's_sign": {"agree": 4, "disagree": 0}, "on_each_pair's_order": {"agree": 5, "disagree": 0, "too_close_to_tell": 1}, "mean_difference": 3.8, "mean_absolute_difference_as_percent_of_the_mean_size": 8.8, "mean_absolute_difference_in_changes_between_members_as_percent_of_their_mean_size": 64.5}}}]}